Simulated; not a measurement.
{"material": "amorphous Si₇₃Y₂₇ oxynitride with 32% N", "family": "silicate, aluminate and oxynitride glasses", "design": {"Al": 0, "Mg": 0, "Sr": 0, "La": 0, "Y": 27, "Sc": 0, "Ta": 0, "Ti": 0, "nitrogen": 32}, "nominal_atomic_percent": {"Si": 27.99, "Y": 10.35, "O": 41.92, "N": 19.73}, "method": "One small cell of this glass, which a learned potential quenched from the melt. r²SCAN in the DFT code relaxed the atoms without spin, in a cell whose volume the potential had set, and HSE06 was run on the result. A gap lies between a cell's highest filled and lowest empty levels at Γ, so tail and defect states count. The formation energy is from the elements' crystals and O₂ and N₂ molecules, with no correction. The quench is many orders of magnitude faster than any real melt's, and the glass has no hydrogen or pores, so a deposited film may be denser or lighter. This composition may crystallise, unmix or lose nitrogen when it is really melted.", "check_against_measurements": "None of these values has been checked against measurements.", "atoms_in_the_cell": {"N": 16, "O": 34, "Si": 23, "Y": 8}, "shows_crystalline_order": false, "formation_energy_ev_per_atom": -2.489, "r2scan_gap_ev": 3.373, "hse06_gap_ev": 4.294, "relaxation": {"converged": true, "steps": 8, "energy_change_ev": -0.134, "largest_force_left_ev_per_angstrom": 0.018}, "structure_from_the_learned_potential": {"cubic_cell_side_angstrom": 10.171, "positions_angstrom": {"N": [[2.472, 8.977, 6.714], [1.394, 2.175, 5.471], [2.061, 4.869, 5.303], [6.608, 4.096, 9.424], [6.503, 6.446, 1.047], [3.423, 5.84, 3.036], [2.55, 3.797, 1.397], [3.631, 2.991, 3.906], [7.266, 5.134, 6.732], [5.326, 9.881, 6.143], [0.178, 4.69, 3.212], [1.331, 7.322, 3.993], [2.817, 8.385, 2.023], [8.762, 6.813, 2.777], [4.02, 2.164, 6.549], [7.589, 4.343, 4.104]], "O": [[0.803, 2.111, 2.719], [6.531, 2.103, 5.391], [6.298, 1.555, 0.385], [1.476, 6.195, 0.967], [3.652, 0.622, 1.08], [6.65, 6.853, 4.752], [3.252, 0.395, 4.618], [0.175, 10.128, 4.097], [8.193, 4.44, 1.511], [7.066, 8.944, 2.438], [9.068, 2.182, 4.646], [0.257, 3.445, 0.535], [4.205, 2.646, 9.213], [1.896, 6.803, 8.347], [3.998, 8.114, 4.575], [4.709, 4.653, 7.652], [10.014, 4.077, 6.961], [9.215, 6.196, 8.195], [5.519, 3.977, 1.683], [4.971, 4.94, 5.093], [6.264, 1.76, 7.919], [0.774, 1.359, 8.64], [8.43, 8.732, 6.285], [7.124, 1.697, 2.927], [9.752, 6.135, 5.527], [0.208, 0.041, 0.671], [0.332, 8.892, 8.36], [8.531, 8.202, 0.513], [2.19, 3.704, 7.774], [5.991, 6.7, 8.683], [3.989, 5.97, 0.24], [4.952, 8.528, 0.215], [2.599, 9.163, 9.551], [8.468, 0.132, 9.09]], "Si": [[0.846, 5.753, 4.433], [6.548, 5.311, 5.104], [8.677, 5.128, 2.932], [0.932, 3.641, 2.035], [6.698, 4.709, 0.907], [3.092, 1.945, 5.091], [3.752, 9.357, 5.67], [6.203, 5.123, 8.102], [2.979, 7.488, 3.436], [2.007, 8.389, 8.216], [5.258, 6.948, 0.021], [3.802, 3.326, 7.753], [5.91, 2.485, 9.32], [7.565, 2.599, 4.225], [1.308, 3.666, 6.308], [2.934, 5.449, 1.417], [10.093, 0.134, 9.197], [3.526, 9.19, 0.765], [8.984, 5.374, 6.799], [5.567, 1.351, 6.495], [7.646, 7.529, 1.755], [0.334, 1.566, 4.216], [3.574, 4.635, 4.298]], "Y": [[6.86, 8.851, 4.754], [4.88, 2.094, 2.266], [7.968, 0.394, 1.154], [0.373, 8.646, 5.647], [0.8, 5.191, 9.26], [2.003, 1.844, 0.16], [8.123, 8.182, 8.369], [0.511, 8.049, 1.857]]}}, "structure_relaxed_by_dft": {"cubic_cell_side_angstrom": 10.171, "positions_angstrom": {"N": [[2.484, 8.944, 6.738], [1.393, 2.174, 5.492], [2.06, 4.867, 5.31], [6.615, 4.123, 9.423], [6.511, 6.452, 1.055], [3.399, 5.826, 3.05], [2.549, 3.761, 1.392], [3.638, 2.974, 3.926], [7.257, 5.176, 6.709], [5.339, 9.88, 6.164], [0.177, 4.69, 3.208], [1.343, 7.328, 3.997], [2.823, 8.376, 2.037], [8.78, 6.822, 2.724], [4.027, 2.157, 6.551], [7.572, 4.357, 4.08]], "O": [[0.809, 2.107, 2.74], [6.533, 2.089, 5.373], [6.313, 1.562, 0.368], [1.454, 6.14, 0.97], [3.661, 0.599, 1.081], [6.632, 6.86, 4.673], [3.238, 0.379, 4.653], [0.152, 10.155, 4.125], [8.2, 4.442, 1.515], [7.068, 8.962, 2.451], [9.06, 2.212, 4.638], [0.231, 3.387, 0.553], [4.235, 2.645, 9.217], [1.853, 6.794, 8.39], [4.012, 8.117, 4.587], [4.718, 4.641, 7.645], [10.03, 4.1, 6.984], [9.181, 6.189, 8.215], [5.546, 3.997, 1.699], [4.973, 4.928, 5.09], [6.301, 1.808, 7.893], [0.827, 1.336, 8.61], [8.43, 8.673, 6.288], [7.122, 1.723, 2.915], [9.753, 6.132, 5.531], [0.209, 0.074, 0.627], [0.319, 8.898, 8.329], [8.503, 8.268, 0.513], [2.205, 3.694, 7.784], [5.972, 6.709, 8.678], [3.97, 5.971, 0.258], [4.941, 8.513, 0.194], [2.561, 9.137, 9.585], [8.477, 0.161, 9.047]], "Si": [[0.851, 5.752, 4.431], [6.538, 5.333, 5.073], [8.685, 5.145, 2.927], [0.919, 3.626, 2.033], [6.719, 4.719, 0.915], [3.083, 1.93, 5.103], [3.761, 9.338, 5.697], [6.201, 5.141, 8.09], [2.998, 7.486, 3.447], [1.993, 8.375, 8.235], [5.251, 6.931, 0.037], [3.815, 3.308, 7.76], [5.94, 2.501, 9.309], [7.553, 2.613, 4.215], [1.315, 3.667, 6.322], [2.926, 5.413, 1.432], [10.094, 0.152, 9.15], [3.523, 9.175, 0.767], [8.981, 5.39, 6.803], [5.576, 1.36, 6.493], [7.641, 7.56, 1.748], [0.325, 1.589, 4.239], [3.572, 4.62, 4.305]], "Y": [[6.875, 8.866, 4.758], [4.859, 2.137, 2.245], [7.999, 0.422, 1.157], [0.391, 8.658, 5.651], [0.796, 5.149, 9.253], [1.964, 1.775, 0.191], [8.1, 8.215, 8.355], [0.535, 8.014, 1.831]]}}, "run_times": ["a learned potential's quench at 7 K/ps in LAMMPS, 4 melts to a run, 4 runs (399 atoms): 4,388 to 5,179 s each on 4 vCPUs (AMD EPYC).", "a learned potential's quench of 6 small cells in LAMMPS (81 atoms): 255 s on 4 vCPUs (AMD EPYC).", "r²SCAN relaxation, 6 runs (78 to 81 atoms): 38 to 63 s each on 16 vCPUs (AMD EPYC, Intel Xeon).", "r²SCAN single point, 6 runs (78 to 81 atoms): 6 to 14 s each on 16 vCPUs (AMD EPYC, Intel Xeon).", "HSE06 single point, 6 runs (78 to 81 atoms): 14 to 34 s each on 16 vCPUs (Intel Xeon)."]}